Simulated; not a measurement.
{"formula": "Y6Mg23As", "space_group": "Fm-3m", "property": "Bader charges", "method": {"name": "r²SCAN, with Bader's analysis of the density", "program": "our DFT code", "known_error": "In our tests on over 100 crystals, our DFT code's and VASP's mean charges of an element differed by 0.01 e in the median, and by about 0.3 e at most, in perchlorates, where our DFT code's match a calculation with all the electrons."}, "notes": ["Sites are numbered by element in the order of the structure's list, and are given only where an element's atoms differ by 0.05 e or more.", "A Bader charge is not an oxidation state: in a salt it's usually smaller, and in an alloy it also counts how the atoms share the space.", "Our own script averages the atoms' charges, and gives any maximum of the density on a bond between two like atoms of a non-metal or metalloid to those atoms.", "Electrons between the atoms, as in an electride, count as an atom's unless the density has a maximum there."], "values": {"mean_charges_e": {"Y": 1.37, "Mg": -0.26, "As": -2.18}, "charges_of_unlike_sites_e": {"Mg1": -1.19, "Mg2": 0.04, "Mg3": 0.57, "Mg4": -1.21}, "mean_basin_volumes_Å3": {"Y": 21.4, "Mg": 24.6, "As": 35.2}}, "structure": {"cell": {"a": 14.283}, "sites": [["Y", "24e", 0.2996, 0, 0], ["Mg", "4a", 0, 0, 0], ["Mg", "24d", 0, 0.25, 0.25], ["Mg", "32f", 0.1211, 0.1211, 0.1211], ["Mg", "32f", 0.3304, 0.3304, 0.3304], ["As", "4b", 0.5, 0.5, 0.5]], "relaxed_in": "r²SCAN", "starting_structure": "a guess, made by putting other elements into another crystal's structure, and relaxing or resizing it with learned potentials"}, "ground_state": {"method": "r²SCAN", "program": "our DFT code", "energy_above_hull_meV_per_atom": 0, "magnetic_order": "none"}, "run_times": {"this_property": ["Our DFT code, r²SCAN single point with Bader charges (30 atoms, 5×5×5 k-mesh): 62 s on 16 vCPUs (Intel Xeon)."]}}